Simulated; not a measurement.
{"series": "Adsorption of SiH3(NMe2) on Ru(0001)", "what_changes": "how the surface is ended", "about": "These values are gathered from the members' own records, and the series may have further members that aren't given here. A pair of members is compared in the methods that have both. The methods disagree on it if two put it in opposite orders, each by more than any stated margin, and it's otherwise too close to tell if one is within that margin. Signs are counted likewise. A percentage is null where the mean size is within the margin. Agreement between methods doesn't show that they're right.", "quantities": [{"quantity": "adsorption energy, in eV", "methods_and_checks": ["Plane-wave PAW DFT, with one adsorbate in a periodic slab's cell. A learned potential proposed the poses, r²SCAN+rVV10 relaxed the best, and the other functionals took its lowest structure, which they relaxed again on metals and left as it was elsewhere, so another form may be lower in them. Each value is for the lowest structure found in which the adsorbate stays whole, counted from the clean slab and the free adsorbate, and is negative for binding. A member that reacted in every start, or in effect in its lowest structure, is missing. Reactions weren't searched for and no barrier was calculated, so a member with no remark on a lower product may be only metastable too. Members can also differ in their cell, as each one's coverage shows, and unlike surfaces in their slab's thickness and in how fully they're ended."], "members": [{"member": "Ru(0001), with a full layer of H in fcc hollows", "note": "1.0 per nm²; Si bonded to the surface's Ru at 2.37 Å; its class is unchecked against measurements", "r²SCAN+rVV10": -0.68, "rev-vdW-DF2": -0.42, "vdW-DF2": 0.68}, {"member": "Ru(0001), with a quarter layer of O in hcp hollows (2×2)", "note": "1.0 per nm²; N bonded to the surface's Ru at 2.40 Å; the search also met a lower product of a reaction, at -3.16 eV in r²SCAN+rVV10; its class is unchecked against measurements", "r²SCAN+rVV10": -1.3, "rev-vdW-DF2": -1.09, "vdW-DF2": -0.78}], "agreement": {"margin": 0.05, "all methods": {"on_each_member's_sign": {"agree": 1, "disagree": 1}, "on_each_pair's_order": {"agree": 1, "disagree": 0}}, "rev-vdW-DF2 against r²SCAN+rVV10": {"on_each_member's_sign": {"agree": 2, "disagree": 0}, "on_each_pair's_order": {"agree": 1, "disagree": 0}, "mean_difference": 0.235, "mean_absolute_difference_as_percent_of_the_mean_size": 23.7, "mean_absolute_difference_in_changes_between_members_as_percent_of_their_mean_size": 8.1}, "vdW-DF2 against r²SCAN+rVV10": {"on_each_member's_sign": {"agree": 1, "disagree": 1}, "on_each_pair's_order": {"agree": 1, "disagree": 0}, "mean_difference": 0.94, "mean_absolute_difference_as_percent_of_the_mean_size": 94.9, "mean_absolute_difference_in_changes_between_members_as_percent_of_their_mean_size": 135.5}}}]}